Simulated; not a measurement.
{"material": "P-6m2 WC(10-10) on Fm-3m AgCl(100)", "family": "metals on semiconductors and insulators", "design": {"substrate": "AgCl", "film": "WC", "fit": 1}, "method": "One abrupt interface between two stoichiometric slabs in vacuum, at 0 K, with the film strained to the substrate. Indices are on the axes of each space group's standard setting. Each crystal was relaxed beforehand in r²SCAN+rVV10 in VASP. The learned potential PET-MAD ranked its faces and endings, and with D3 chose the arrangement, and but for magnetic metals and some other magnets set the film's thinning and inner displacements and each slab's far face, which DFT holds as they are. r²SCAN+rVV10 in our DFT code (PAW, 480 eV, dipole correction) relaxed up to 6 Å on each side of the interface, and the same atoms of each slab alone, for up to three pairs of endings. The values are those of the pair with the highest work of separation less the cost of its two cuts, which is the potential's less what the bare slabs gain in DFT. Band edges are those of the unstrained bulk crystals in HSE06, plus any spin–orbit shift from r²SCAN in VASP, lined up by the atoms' potentials in each slab's middle, and followed to the interface along any field there.", "check_against_measurements": {"summary": "The barriers were compared with published measurements on 249 pairs, whatever face was measured and with a pair's two barriers related by its measured gap, and were 0.45 eV off for electrons and 0.53 for holes (root mean square), with the largest misses on wide gaps. Their differences between two substrates under one metal beat predicting none, though for electrons only narrowly without the gaps of over 5 eV, but those between two metals on one substrate didn't: they were 0.44 eV off against 0.38, though 70% of those measured at 0.2 eV or more had the right sign. The works were compared with those of 62 pairs, mostly from liquid drops on ceramics or glass and then raised by 28% (the median by which the solid metals' calculated surface energies exceed their liquids' measured surface tensions), and were 0.76 J/m² too high on average, most of all on nitrides, SiC and diamond, and their differences were worse than predicting none (1.04 against 0.54 J/m²). The dipole is unchecked. Where two metals' barriers were calculated to differ by 0.65 eV or more, the measured difference was typically a third of that, so a ranking of metals is the calculation's, and may not hold in real contacts. The 25 electron barriers that were calculated at 0.6 eV or less, with 1.5 eV or more for holes, were 0.5 eV too low on average. About a fifth of the library was added after this comparison: most of its magnets, ordered alloys and semimetals, every crystal of over 24 atoms, and those with Pr, Nd or a noble gas. Eleven electron barriers with those metals, seven of them Cr's, were then 0.77 eV off, or 0.43 without Cr on BN, which was 2.2 eV too low. Three more were stopped unfinished.", "properties": {"electron barrier": {"bar": "missed, with an error in a change of substrate of 0.63 eV, against a bar of 0.40 and 1.31 for predicting no change", "least_change_taken_as_resolved": "0.65 eV"}, "hole barrier": {"bar": "missed, with an error in a change of substrate of 0.80 eV, against a bar of 0.40 and 1.71 for predicting no change", "least_change_taken_as_resolved": "0.8 eV"}}, "failed": {"a barrier's change between two metals on one substrate": "an error of 0.44 eV, against a bar of 0.40 and 0.38 for predicting no change", "work of separation": "an error in a change of 1.04 J/m², against a bar of 0.45 and 0.54 for predicting no change"}}, "known_limit": "Against measurements of liquid metals on crystals with a gap, this method's works of separation did worse than predicting no change. They are those of ideal, clean faces, and can be many times the measured ones, above all on diamond, SiC and nitrides. Our DFT code often warns that a k-mesh, which is shifted off Γ, lacks the crystal's symmetry. For 107 bulk crystals with that warning, the HSE06 gaps were within 0.1 eV of VASP's. Its effect on the slabs is untested.", "warnings": ["Nothing tests how far the two crystals would react in time, or whether this interface could be grown. Other faces, endings or oxygen contents can give very different values."], "caution": "Some of these results are doubtful; see the notes after them.", "substrate": {"formula": "AgCl", "space_group": "Fm-3m", "lattice_lengths_A": [5.502, 5.502, 5.502], "face": "(100)", "cells_in_the_ending": 1, "outer_planes_before_relaxing": "AgCl, AgCl at 2.8 Å", "on_the_relaxed_bare_face": "each element's outermost atom lies at a depth of 0.0 Å for Cl and 0.4 Å for Ag", "hse06_gap_eV": 2.36, "r2scan_rvv10_gap_without_spin_orbit_coupling_eV": 1.42, "spin_orbit_coupling_included": true, "bare_ionisation_energy_eV": 6.34, "bare_electron_affinity_eV": 3.98}, "film": {"formula": "WC", "space_group": "P-6m2", "lattice_lengths_A": [2.905, 2.905, 2.833], "face": "(10-10)", "cells_in_the_ending": 1, "outer_planes_before_relaxing": "C, W at 0.8 Å, C at 2.5 Å", "on_the_relaxed_bare_face": "each element's outermost atom lies at a depth of 0.0 Å for C and 0.6 Å for W", "note": "The lattice lengths are the unstrained crystal's, and the bare levels the strained film's.", "bare_work_function_eV": 5.44}, "fit": "9 cells of WC(10-10) on 5 of AgCl(100), with [1-210] along [01-3], in 75.7 Å² and 170 atoms; the film is strained by +2.4% and −0.2% in the plane and −0.7% along its normal", "values": {"electron_barrier_eV": 1.75, "hole_barrier_eV": 0.61, "work_of_separation_J_per_m2": 1.03, "shortest_distance_across_A": 2.11, "interface_dipole_eV": -0.29}, "standard_errors": {"electron_barrier_eV": 0.2, "hole_barrier_eV": 0.2, "interface_dipole_eV": 0.2}, "definitions": {"electron_barrier_eV": "The substrate's conduction edge less the Fermi level.", "hole_barrier_eV": "The Fermi level less the substrate's valence edge.", "work_of_separation_J_per_m2": "The energy to part the interface into two relaxed slabs, with the film still strained.", "shortest_distance_across_A": "The shortest distance between an atom of the substrate and one of the film.", "interface_dipole_eV": "How far joining raises the film's levels against the substrate's, from where a common vacuum level puts them.", "standard_errors": "Rough allowances for tied endings, a field in a slab, charge in r²SCAN's bands or a semimetal's gap on the k-mesh. They aren't statistical, and leave out the method's own error."}, "search": ["the learned potential PET-MAD, with D3's dispersion, relaxed 32 placings, and has a work of separation of 0.95 J/m² for this one", "AgCl ends, before relaxing and in one cell of its face, in AgCl, AgCl at 2.8 Å", "WC ends, before relaxing and in one cell of its face, in C, W at 0.8 Å, C at 2.5 Å"], "other_endings": [], "bonding": "shortest distance across 2.11 Å (C–Ag, the film's atom first); contacts within 1.17 times their covalent radii and 0.7 Å of both atoms' shortest: C–Ag 10.6 per nm² at 2.11–2.57 Å, W–Ag 4.0 per nm² at 2.90–2.95 Å", "structure": {"cell_A": [[3.891, 7.781, 0.0], [-7.781, 3.891, 0.0], [0.0, 0.0, 48.0]], "symbols": "Ag Cl Ag Cl Ag Cl Ag Cl Ag Cl Ag Cl Ag Cl Ag Cl Ag Cl Ag Cl Ag Cl Ag Cl Ag Cl Ag Cl Ag Cl Ag Cl Ag Cl Ag Cl Ag Cl Ag Cl Ag Cl Ag Cl Ag Cl Ag Cl Ag Cl Ag Cl Ag Cl Ag Cl Ag Cl Ag Cl Ag Cl Ag Cl Ag Cl Ag Cl Ag Cl Ag Cl Ag Cl Ag Cl Ag Cl Ag Cl W C W C W C W C W C W C W C W C W C W C W C W C W C W C W C W C W C W C W C W C W C W C W C W C W C W C W C W C W C W C W C W C W C W C W C W C W C W C W C W C W C W C W C W C W C", "substrate_atoms": 80, "positions_from_the_learned_potential_A": [[-1.94, 5.86, 7.63], [-3.88, 3.92, 7.42], [-3.87, 3.91, 10.2], [-1.92, 5.86, 10.33], [-1.95, 5.84, 13.05], [-3.89, 3.89, 13.05], [-3.89, 3.89, 15.8], [-1.95, 5.84, 15.8], [-1.95, 5.84, 18.55], [-3.89, 3.89, 18.55], [-3.89, 3.89, 21.3], [-1.95, 5.84, 21.3], [-1.95, 5.81, 24.13], [-3.9, 3.87, 23.97], [-2.55, 4.26, 28.07], [-2.14, 6.19, 26.69], [-1.94, 9.75, 7.63], [-3.88, 7.81, 7.42], [-3.87, 7.8, 10.2], [-1.92, 9.75, 10.33], [-1.95, 9.73, 13.05], [-3.89, 7.78, 13.05], [-3.89, 7.78, 15.8], [-1.95, 9.73, 15.8], [-1.95, 9.73, 18.55], [-3.89, 7.78, 18.55], [-3.89, 7.78, 21.3], [-1.95, 9.73, 21.3], [-1.96, 9.72, 24.08], [-3.93, 7.8, 23.95], [-3.64, 8.19, 28.0], [-1.74, 9.47, 26.66], [-5.83, 5.86, 7.63], [0.01, 0.03, 7.42], [-7.76, 3.91, 10.2], [-5.81, 5.86, 10.33], [-5.84, 5.84, 13.05], [0.0, 0.0, 13.05], [0.0, 0.0, 15.8], [-5.84, 5.84, 15.8], [-5.84, 5.84, 18.55], [0.0, 0.0, 18.55], [0.0, 0.0, 21.3], [-5.84, 5.84, 21.3], [-5.87, 5.82, 24.1], [3.88, 7.78, 23.98], [-5.51, 3.68, 28.01], [-5.72, 5.82, 26.71], [1.95, 5.86, 7.63], [0.01, 3.92, 7.42], [0.02, 3.91, 10.2], [1.97, 5.86, 10.33], [1.95, 5.84, 13.05], [0.0, 3.89, 13.05], [0.0, 3.89, 15.8], [1.95, 5.84, 15.8], [1.95, 5.84, 18.55], [0.0, 3.89, 18.55], [0.0, 3.89, 21.3], [1.95, 5.84, 21.3], [1.95, 5.82, 24.25], [-0.03, 3.88, 23.99], [0.31, 3.22, 28.04], [1.89, 5.55, 26.89], [-1.94, 1.97, 7.63], [0.01, 7.81, 7.42], [0.02, 7.8, 10.2], [-1.92, 1.97, 10.33], [-1.95, 1.95, 13.05], [0.0, 7.78, 13.05], [0.0, 7.78, 15.8], [-1.95, 1.95, 15.8], [-1.95, 1.95, 18.55], [0.0, 7.78, 18.55], [0.0, 7.78, 21.3], [-1.95, 1.95, 21.3], [-1.96, 1.93, 24.15], [0.05, 7.75, 23.98], [0.99, 7.7, 28.04], [-1.87, 2.08, 26.81], [-4.91, 9.03, 40.58], [-2.96, 9.68, 39.87], [-4.26, 10.33, 38.17], [-3.61, 8.38, 37.32], [-4.91, 9.03, 35.66], [-2.96, 9.68, 34.83], [-4.26, 10.32, 33.14], [-3.61, 8.38, 32.33], [-4.89, 9.02, 30.62], [-2.97, 9.67, 29.98], [-7.5, 3.84, 40.58], [-5.56, 4.49, 39.87], [-6.85, 5.14, 38.17], [-6.21, 3.19, 37.32], [-7.5, 3.84, 35.66], [-5.55, 4.49, 34.83], [-6.85, 5.14, 33.15], [-6.2, 3.19, 32.33], [-7.5, 3.85, 30.61], [-5.55, 4.49, 29.98], [-6.2, 6.43, 40.58], [-4.26, 7.08, 39.87], [-5.55, 7.73, 38.17], [-4.91, 5.79, 37.32], [-6.2, 6.44, 35.66], [-4.26, 7.08, 34.83], [-5.55, 7.73, 33.15], [-4.9, 5.79, 32.33], [-6.2, 6.45, 30.64], [-4.25, 7.1, 29.95], [-2.31, 7.73, 40.58], [-0.37, 8.38, 39.87], [-1.66, 9.03, 38.17], [-1.02, 7.08, 37.32], [-2.31, 7.73, 35.66], [-0.37, 8.38, 34.83], [-1.66, 9.03, 33.14], [-1.01, 7.08, 32.33], [-2.31, 7.73, 30.62], [-0.35, 8.37, 29.95], [-4.91, 2.54, 40.58], [-2.96, 3.19, 39.87], [-4.26, 3.84, 38.17], [-3.61, 1.9, 37.32], [-4.91, 2.54, 35.66], [-2.96, 3.19, 34.83], [-4.26, 3.84, 33.15], [-3.61, 1.9, 32.32], [-4.91, 2.54, 30.62], [-2.97, 3.2, 29.97], [-3.61, 5.14, 40.58], [-1.66, 5.79, 39.87], [-2.96, 6.44, 38.17], [-2.31, 4.49, 37.32], [-3.61, 5.14, 35.66], [-1.66, 5.79, 34.83], [-2.96, 6.44, 33.15], [-2.31, 4.49, 32.34], [-3.6, 5.14, 30.64], [-1.67, 5.78, 30.01], [0.28, 6.43, 40.58], [2.23, 7.08, 39.87], [0.93, 7.73, 38.17], [1.58, 5.79, 37.32], [0.28, 6.44, 35.66], [2.23, 7.08, 34.83], [0.93, 7.73, 33.14], [1.58, 5.78, 32.33], [0.28, 6.44, 30.62], [2.23, 7.09, 29.98], [-2.31, 1.25, 40.58], [-0.37, 1.9, 39.87], [-1.66, 2.55, 38.17], [-1.02, 0.6, 37.32], [-2.31, 1.25, 35.66], [-0.37, 1.9, 34.83], [-1.66, 2.54, 33.15], [-1.01, 0.6, 32.33], [-2.31, 1.23, 30.63], [-0.36, 1.89, 29.99], [-1.02, 3.84, 40.58], [0.93, 4.49, 39.87], [-0.37, 5.14, 38.17], [0.28, 3.19, 37.32], [-1.02, 3.84, 35.66], [0.93, 4.49, 34.83], [-0.37, 5.14, 33.15], [0.28, 3.19, 32.34], [-1.01, 3.84, 30.64], [0.93, 4.48, 29.98]], "relaxed_positions_A": [[-1.94, 5.86, 7.63], [-3.88, 3.92, 7.42], [-3.87, 3.91, 10.2], [-1.92, 5.86, 10.33], [-1.95, 5.84, 13.05], [-3.89, 3.89, 13.05], [-3.89, 3.89, 15.8], [-1.95, 5.84, 15.8], [-1.95, 5.84, 18.55], [-3.89, 3.89, 18.55], [-3.89, 3.89, 21.3], [-1.95, 5.84, 21.3], [-1.97, 5.86, 24.04], [-3.89, 3.87, 24.01], [-2.5, 4.27, 28.07], [-2.06, 6.16, 26.65], [-1.94, 9.75, 7.63], [-3.88, 7.81, 7.42], [-3.87, 7.8, 10.2], [-1.92, 9.75, 10.33], [-1.95, 9.73, 13.05], [-3.89, 7.78, 13.05], [-3.89, 7.78, 15.8], [-1.95, 9.73, 15.8], [-1.95, 9.73, 18.55], [-3.89, 7.78, 18.55], [-3.89, 7.78, 21.3], [-1.95, 9.73, 21.3], [-1.93, 9.7, 23.93], [-3.98, 7.78, 23.97], [-3.63, 8.05, 27.94], [-2.11, 9.52, 26.48], [-5.83, 5.86, 7.63], [0.01, 0.03, 7.42], [-7.76, 3.91, 10.2], [-5.81, 5.86, 10.33], [-5.84, 5.84, 13.05], [0.0, 0.0, 13.05], [0.0, 0.0, 15.8], [-5.84, 5.84, 15.8], [-5.84, 5.84, 18.55], [0.0, 0.0, 18.55], [0.0, 0.0, 21.3], [-5.84, 5.84, 21.3], [-5.88, 5.81, 24.06], [3.83, 7.78, 24.01], [-5.79, 3.57, 28.03], [-5.75, 5.71, 26.7], [1.95, 5.86, 7.63], [0.01, 3.92, 7.42], [0.02, 3.91, 10.2], [1.97, 5.86, 10.33], [1.95, 5.84, 13.05], [0.0, 3.89, 13.05], [0.0, 3.89, 15.8], [1.95, 5.84, 15.8], [1.95, 5.84, 18.55], [0.0, 3.89, 18.55], [0.0, 3.89, 21.3], [1.95, 5.84, 21.3], [1.94, 5.81, 24.17], [-0.04, 3.88, 24.02], [0.44, 3.36, 28.01], [1.72, 5.46, 26.87], [-1.94, 1.97, 7.63], [0.01, 7.81, 7.42], [0.02, 7.8, 10.2], [-1.92, 1.97, 10.33], [-1.95, 1.95, 13.05], [0.0, 7.78, 13.05], [0.0, 7.78, 15.8], [-1.95, 1.95, 15.8], [-1.95, 1.95, 18.55], [0.0, 7.78, 18.55], [0.0, 7.78, 21.3], [-1.95, 1.95, 21.3], [-1.95, 1.95, 24.1], [0.07, 7.74, 24.03], [1.0, 7.69, 28.0], [-1.92, 2.1, 26.82], [-4.88, 9.04, 40.49], [-2.93, 9.69, 39.79], [-4.23, 10.34, 38.08], [-3.58, 8.39, 37.23], [-4.88, 9.04, 35.57], [-2.93, 9.69, 34.74], [-4.23, 10.34, 33.06], [-3.58, 8.4, 32.24], [-4.87, 9.04, 30.54], [-2.93, 9.69, 29.93], [-7.47, 3.85, 40.49], [-5.52, 4.5, 39.79], [-6.82, 5.15, 38.08], [-6.17, 3.21, 37.23], [-7.47, 3.85, 35.57], [-5.52, 4.5, 34.74], [-6.82, 5.15, 33.07], [-6.17, 3.2, 32.25], [-7.47, 3.86, 30.56], [-5.53, 4.48, 29.91], [-6.17, 6.45, 40.49], [-4.23, 7.1, 39.79], [-5.52, 7.75, 38.08], [-4.88, 5.8, 37.23], [-6.17, 6.45, 35.57], [-4.23, 7.1, 34.74], [-5.52, 7.75, 33.06], [-4.88, 5.8, 32.24], [-6.18, 6.46, 30.56], [-4.21, 7.12, 29.87], [-2.28, 7.74, 40.49], [-0.34, 8.39, 39.79], [-1.63, 9.04, 38.08], [-0.99, 7.1, 37.23], [-2.28, 7.74, 35.57], [-0.33, 8.39, 34.74], [-1.63, 9.04, 33.06], [-0.98, 7.1, 32.24], [-2.28, 7.75, 30.55], [-0.32, 8.38, 29.87], [-4.88, 2.56, 40.49], [-2.93, 3.21, 39.79], [-4.23, 3.85, 38.08], [-3.58, 1.91, 37.23], [-4.88, 2.56, 35.57], [-2.93, 3.21, 34.74], [-4.23, 3.85, 33.07], [-3.57, 1.91, 32.23], [-4.87, 2.55, 30.55], [-2.92, 3.24, 29.91], [-3.58, 5.15, 40.49], [-1.63, 5.8, 39.79], [-2.93, 6.45, 38.08], [-2.28, 4.5, 37.23], [-3.58, 5.15, 35.57], [-1.63, 5.8, 34.74], [-2.93, 6.45, 33.07], [-2.28, 4.5, 32.27], [-3.57, 5.15, 30.57], [-1.64, 5.78, 29.97], [0.31, 6.45, 40.49], [2.26, 7.1, 39.79], [0.96, 7.75, 38.08], [1.61, 5.8, 37.23], [0.31, 6.45, 35.57], [2.26, 7.1, 34.74], [0.96, 7.74, 33.06], [1.61, 5.8, 32.23], [0.3, 6.46, 30.53], [2.26, 7.11, 29.92], [-2.28, 1.26, 40.49], [-0.34, 1.91, 39.79], [-1.63, 2.56, 38.08], [-0.99, 0.61, 37.23], [-2.28, 1.26, 35.57], [-0.33, 1.91, 34.74], [-1.63, 2.56, 33.08], [-0.99, 0.61, 32.24], [-2.27, 1.26, 30.54], [-0.31, 1.93, 29.94], [-0.98, 3.85, 40.49], [0.96, 4.5, 39.79], [-0.34, 5.15, 38.08], [0.31, 3.21, 37.23], [-0.99, 3.85, 35.57], [0.96, 4.5, 34.74], [-0.34, 5.15, 33.07], [0.32, 3.21, 32.27], [-0.98, 3.85, 30.61], [0.94, 4.48, 29.92]], "largest_force_eV_per_A": 0.061}, "notes_on_the_results": {"warnings": ["The Fermi level has reached r²SCAN's own valence band, whose carriers hold it back, so the barriers are less sure. The edges are read just behind the relaxed atoms.", "The joined cell has rearranged, moving an atom of Ag in AgCl by 2.4 Å, and another search could end elsewhere.", "The crystals have begun to react or mix, and the values include that. These atoms have lost at least half of their shortest bonds to their own crystal, and are bonded to the other: 3 Ag of AgCl (from Cl to C)."]}, "run_times": ["structure search with the learned potential PET-MAD and D3 (170 atoms): 434 s on 16 vCPUs (AMD EPYC).", "r²SCAN+rVV10 potentials and edges of a bulk crystal in our DFT code (2 atoms): 7 s on 16 vCPUs (Intel Xeon).", "HSE06 band edges of a bulk crystal in our DFT code (2 atoms): 9 s on 16 vCPUs (Intel Xeon).", "r²SCAN+rVV10 relaxation of a slab in our DFT code, 3 runs (80 to 170 atoms): 56 to 712 s each on 16 vCPUs (AMD EPYC, Intel Xeon).", "r²SCAN+rVV10 single point of a slab in our DFT code (170 atoms): 285 s on 60 vCPUs (Intel Xeon).", "r²SCAN+rVV10 single point of a slab in our DFT code, 2 runs (80 to 90 atoms): 68 to 84 s each on 16 vCPUs (AMD EPYC)."]}